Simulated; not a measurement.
{"formula": "GePTe", "space_group": "Pnna", "property": "band gap", "method": {"name": "HSE06, without phonons or spin–orbit coupling, but for the values that name the coupling", "program": "dft", "known_error": "In our tests on 150 semiconductors to which it gave 1 to 4 eV, HSE06 missed the measured gap by 0.3 eV on average, and was up to about 1 eV too narrow in ionic ones."}, "notes": ["The change that spin–orbit coupling makes to the gap is from HSE06 made self-consistent with it.", "Coordinates of k are in the reciprocal axes of the conventional cell."], "caution": "The crystal's structure or ground state is in some doubt; see the notes after the results.", "structure": {"cell": {"a": 5.113, "b": 10.127, "c": 13.386}, "sites": [["Ge", "4c", 0.25, 0, 0.2173], ["Ge", "4d", 0.7279, 0.25, 0.25], ["P", "8e", 0.0811, 0.5685, 0.8321], ["Te", "8e", 0.068, 0.6801, 0.3981]], "relaxed_in": "r²SCAN+rVV10", "starting_structure": "a guess, made by putting other elements into a known structure and scaling its cell"}, "values": {"band_gap_eV": 1.6, "gap_type": "indirect", "valence_top_at": "zone-boundary point k = (0.5, 0, 0.5)", "conduction_bottom_at": "Γ", "least_direct_gap_eV": 1.68, "least_direct_gap_at": "Γ", "band_gap_with_spin_orbit_eV": 1.58, "least_direct_gap_with_spin_orbit_eV": 1.68}, "ground_state": {"method": "r²SCAN+rVV10", "program": "dft", "energy_above_hull_meV_per_atom": 45, "band_gap_eV": 1.16, "band_gap_with_spin_orbit_eV": 1.15, "magnetic_order": "none"}, "notes_on_the_results": {"notes": ["The remaining notes are on the crystal's structure and ground state.", "The crystal's relaxation moved far from the starting structure."]}, "run_times": {"this_property": ["HSE06 single point with band energies (24 atoms, 20 k-points, bands at 6 k-points): 32 s on 32 vCPUs (AMD EPYC).", "HSE06 single point with band energies (24 atoms, 6 k-points, bands at 2 k-points): 22 s on 16 vCPUs (AMD EPYC).", "HSE06+SOC single point with band energies (24 atoms, 6 k-points, bands at 2 k-points): 2.1 min on 32 vCPUs (Intel Xeon).", "Together these used 91 vCPU-minutes."]}}